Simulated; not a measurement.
{"material": "R-3m Bi₂GeTe₄(0001) on Pm-3m SrTiO₃(110)", "family": "junctions of semiconductors and insulators", "design": {"substrate": "SrTiO3", "film": "Bi2GeTe4", "fit": 1}, "method": "One abrupt interface between two stoichiometric slabs in vacuum, at 0 K, with the film strained to the substrate. Indices are on the axes of each space group's standard setting. Each crystal was relaxed beforehand in r²SCAN+rVV10 in VASP. The learned potential PET-MAD ranked its faces and endings, and with D3 chose the arrangement, and but for magnetic metals and some other magnets set the film's thinning and inner displacements and each slab's far face, which DFT holds as they are. r²SCAN+rVV10 in our DFT code (PAW, 480 eV, dipole correction) relaxed up to 6 Å on each side of the interface, and the same atoms of each slab alone, for up to three pairs of endings. The values are those of the pair with the highest work of separation less the cost of its two cuts, which is the potential's less what the bare slabs gain in DFT. Band edges are those of the unstrained bulk crystals in HSE06, plus any spin–orbit shift, lined up by the atoms' potentials in each slab's middle, and followed to the interface along any field there. The spin–orbit shifts of Bi₂GeTe₄ are HSE06's own, on that build. They're how far the whole zone's edges move, against the mean potential, when the coupling is turned on. The spin–orbit shifts of SrTiO₃ are from r²SCAN in VASP.", "check_against_measurements": {"summary": "The valence offsets were compared with published measurements on 103 pairs, whatever face was measured, and the conduction offsets on 40, many of them derived from measured gaps. They were 0.91 and 0.93 eV off (root mean square). Half of the valence offsets were within 0.38 eV, but 19 missed by over 1 eV, and the worst by 3.9 eV. Sorted afterwards, those with a face that is said to be made neutral by a partly filled plane, or with a warning of a field, did no better than predicting no change, and those with a gap of over 6 eV were about 1.2 eV off. The work and the dipole are unchecked. About a fifth of the library was added after this comparison: most of its magnets, ordered alloys and semimetals, every crystal of over 24 atoms, and those with Pr, Nd or a noble gas.", "properties": {"valence offset": {"bar": "missed, with a mean error in a change of 0.92 eV, against a bar of 0.35 and 1.76 for predicting no change", "least_change_taken_as_resolved": "0.95 eV"}, "conduction offset": {"bar": "missed, with a mean error in a change of 0.70 eV, against a bar of 0.35 and 1.42 for predicting no change", "least_change_taken_as_resolved": "0.95 eV"}}}, "known_limit": "Our DFT code often warns that a k-mesh, which is shifted off Γ, lacks the crystal's symmetry. For 107 bulk crystals with that warning, the HSE06 gaps were within 0.1 eV of VASP's. Its effect on the slabs is untested.", "warnings": ["Nothing tests how far the two crystals would react in time, or whether this interface could be grown. Other faces, endings or oxygen contents can give very different values."], "caution": "Some of these results are doubtful; see the notes after them.", "substrate": {"formula": "SrTiO3", "space_group": "Pm-3m", "lattice_lengths_A": [3.902, 3.902, 3.902], "face": "(110)", "cells_in_the_ending": 1, "outer_planes_before_relaxing": "O, SrTiO at 1.4 Å, O₂ at 2.8 Å (the cut goes through a plane of O₂, and leaves it partly filled, with O)", "on_the_relaxed_bare_face": "each element's outermost atom lies at a depth of 0.0 Å for O, 1.0 Å for Ti and 1.0 Å for Sr", "hse06_gap_eV": 3.34, "r2scan_rvv10_gap_without_spin_orbit_coupling_eV": 2.27, "spin_orbit_coupling_included": true, "bare_ionisation_energy_eV": 7.16, "bare_electron_affinity_eV": 3.83}, "film": {"formula": "Bi2GeTe4", "space_group": "R-3m", "lattice_lengths_A": [4.333, 4.333, 42.277], "face": "(0001)", "cells_in_the_ending": 1, "outer_planes_before_relaxing": "Te, Bi at 1.7 Å", "on_the_relaxed_bare_face": "each element's outermost atom lies at a depth of 0.0 Å for Te, 1.7 Å for Bi and 5.4 Å for Ge", "note": "The lattice lengths are the unstrained crystal's, and the bare levels the strained film's.", "hse06_gap_eV": 0.11, "r2scan_rvv10_gap_without_spin_orbit_coupling_eV": 0.88, "spin_orbit_coupling_included": true, "bare_ionisation_energy_eV": 5.23, "bare_electron_affinity_eV": 5.12}, "fit": "5 cells of Bi₂GeTe₄(0001) on 4 of SrTiO₃(110), with [10-10] along [001], in 86.1 Å² and 210 atoms; the film is strained by +4.0% and +1.9% in the plane and −2.9% along its normal", "values": {"valence_offset_eV": 2.03, "conduction_offset_eV": -1.2, "work_of_separation_J_per_m2": 0.32, "shortest_distance_across_A": 3.2, "interface_dipole_eV": 0.1, "alignment": "straddling (type I), with the lower conduction edge in Bi₂GeTe₄ and the higher valence edge in Bi₂GeTe₄"}, "standard_errors": {}, "definitions": {"valence_offset_eV": "The film's valence edge less the substrate's.", "conduction_offset_eV": "The film's conduction edge less the substrate's.", "work_of_separation_J_per_m2": "The energy to part the interface into two relaxed slabs, with the film still strained.", "shortest_distance_across_A": "The shortest distance between an atom of the substrate and one of the film.", "interface_dipole_eV": "How far joining raises the film's levels against the substrate's, from where a common vacuum level puts them."}, "search": ["the learned potential PET-MAD, with D3's dispersion, relaxed 32 placings, and has a work of separation of 0.38 J/m² for this one", "SrTiO₃ ends, before relaxing and in one cell of its face, in O, SrTiO at 1.4 Å, O₂ at 2.8 Å (the cut goes through a plane of O₂, and leaves it partly filled, with O)", "Bi₂GeTe₄ ends, before relaxing and in one cell of its face, in Te, Bi at 1.7 Å"], "other_endings": [], "bonding": "shortest distance across 3.20 Å (Te–O, the film's atom first); contacts within 1.17 times their covalent radii and 0.7 Å of both atoms' shortest: Te–Sr 3.5 per nm² at 3.57–3.84 Å", "structure": {"cell_A": [[-7.804, 0.0, 0.0], [-3.902, -11.036, 0.0], [0.0, 0.0, 60.48]], "symbols": "O Sr Ti O O O Sr Ti O O O Sr Ti O O O Sr Ti O O O Sr Ti O O O Sr Ti O O O Sr Ti O O O Sr Ti O O O Sr Ti O O O Sr Ti O O O Sr Ti O O O Sr Ti O O O Sr Ti O O O Sr Ti O O O Sr Ti O O O Sr Ti O O O Sr Ti O O O Sr Ti O O O Sr Ti O O O Sr Ti O O O Sr Ti O O O Sr Ti O O O Sr Ti O O O Sr Ti O O O Sr Ti O O O Sr Ti O O O Sr Ti O O O Sr Ti O O Te Bi Te Ge Te Bi Te Te Bi Te Ge Te Bi Te Te Bi Te Ge Te Bi Te Te Bi Te Ge Te Bi Te Te Bi Te Ge Te Bi Te Te Bi Te Ge Te Bi Te Te Bi Te Ge Te Bi Te Te Bi Te Ge Te Bi Te Te Bi Te Ge Te Bi Te Te Bi Te Ge Te Bi Te", "substrate_atoms": 140, "positions_from_the_learned_potential_A": [[-5.85, -1.08, 7.49], [-7.8, -5.44, 8.57], [-5.85, -2.48, 8.52], [-7.8, -2.92, 8.4], [-5.85, -4.32, 9.81], [-5.85, -1.55, 10.07], [-7.8, -2.72, 11.34], [-5.85, -5.45, 11.3], [-7.8, -5.54, 11.3], [-5.85, -1.38, 12.69], [-5.85, -4.14, 12.69], [-7.8, -5.52, 14.07], [-5.85, -2.76, 14.07], [-7.8, -2.76, 14.07], [-5.85, -4.14, 15.45], [-5.85, -1.38, 15.45], [-7.8, -2.76, 16.83], [-5.85, -5.52, 16.83], [-7.8, -5.52, 16.83], [-5.85, -1.38, 18.21], [-5.85, -4.14, 18.21], [-7.8, -5.52, 19.59], [-5.85, -2.76, 19.59], [-7.8, -2.76, 19.59], [-5.87, -4.11, 21.04], [-5.85, -1.36, 20.9], [-7.81, -2.76, 22.29], [-5.86, -5.49, 22.36], [-7.8, -5.6, 22.35], [-5.86, -1.63, 23.52], [-5.87, -4.41, 23.89], [-7.8, -5.5, 25.16], [-5.85, -2.58, 25.06], [-7.81, -2.93, 25.17], [-5.81, -1.21, 26.15], [-1.95, -1.08, 7.49], [-3.9, -5.44, 8.57], [-1.95, -2.48, 8.52], [-3.9, -2.92, 8.4], [-1.95, -4.32, 9.81], [-1.95, -1.55, 10.07], [-3.9, -2.72, 11.34], [-1.95, -5.45, 11.3], [-3.9, -5.54, 11.3], [-1.95, -1.38, 12.69], [-1.95, -4.14, 12.69], [-3.9, -5.52, 14.07], [-1.95, -2.76, 14.07], [-3.9, -2.76, 14.07], [-1.95, -4.14, 15.45], [-1.95, -1.38, 15.45], [-3.9, -2.76, 16.83], [-1.95, -5.52, 16.83], [-3.9, -5.52, 16.83], [-1.95, -1.38, 18.21], [-1.95, -4.14, 18.21], [-3.9, -5.52, 19.59], [-1.95, -2.76, 19.59], [-3.9, -2.76, 19.59], [-1.94, -4.11, 21.04], [-1.95, -1.36, 20.9], [-3.91, -2.75, 22.29], [-1.95, -5.49, 22.36], [-3.9, -5.54, 22.34], [-1.94, -1.63, 23.53], [-1.93, -4.41, 23.89], [-3.9, -5.5, 25.11], [-1.96, -2.57, 25.06], [-3.9, -2.98, 25.12], [-1.99, -1.21, 26.15], [-5.85, -6.6, 7.49], [-7.8, -10.96, 8.57], [-5.85, -8.0, 8.52], [-7.8, -8.43, 8.4], [-5.85, -9.83, 9.81], [-5.85, -7.07, 10.07], [-7.8, -8.24, 11.34], [-5.85, -10.97, 11.3], [-3.9, -0.02, 11.3], [-5.85, -6.9, 12.69], [-5.85, -9.66, 12.69], [-3.9, 0.0, 14.07], [-5.85, -8.28, 14.07], [-7.8, -8.28, 14.07], [-5.85, -9.66, 15.45], [-5.85, -6.9, 15.45], [-7.8, -8.28, 16.83], [-1.95, 0.0, 16.83], [-3.9, 0.0, 16.83], [-5.85, -6.9, 18.21], [-5.85, -9.66, 18.21], [-3.9, 0.0, 19.59], [-5.85, -8.28, 19.59], [-7.8, -8.28, 19.59], [-5.86, -9.63, 21.04], [-5.85, -6.88, 20.9], [-7.81, -8.27, 22.3], [-5.88, -11.0, 22.37], [-3.9, -0.05, 22.36], [-5.8, -7.14, 23.53], [-5.84, -9.93, 23.9], [-7.81, -10.99, 25.16], [-5.85, -8.09, 25.06], [-7.81, -8.44, 25.09], [-5.86, -6.72, 26.15], [-9.75, -6.6, 7.49], [-3.9, -10.96, 8.57], [-9.75, -8.0, 8.52], [-3.9, -8.43, 8.4], [-9.75, -9.83, 9.81], [-9.76, -7.07, 10.07], [-3.9, -8.24, 11.34], [-9.75, -10.97, 11.3], [-7.8, -0.02, 11.3], [-9.76, -6.9, 12.69], [-9.76, -9.66, 12.69], [0.0, 0.0, 14.07], [-9.76, -8.28, 14.07], [-3.9, -8.28, 14.07], [-9.76, -9.66, 15.45], [-9.76, -6.9, 15.45], [-3.9, -8.28, 16.83], [-5.85, 0.0, 16.83], [0.0, 0.0, 16.83], [-9.76, -6.9, 18.21], [-9.76, -9.66, 18.21], [0.0, 0.0, 19.59], [-9.76, -8.28, 19.59], [-3.9, -8.28, 19.59], [-9.75, -9.63, 21.04], [-9.76, -6.87, 20.89], [-3.91, -8.29, 22.28], [-9.78, -11.0, 22.37], [-7.8, -0.05, 22.34], [-9.81, -7.15, 23.52], [-9.76, -9.93, 23.9], [-0.0, -0.0, 25.14], [-9.76, -8.09, 25.06], [-3.9, -8.5, 25.21], [-9.75, -6.71, 26.14], [-1.4, -2.7, 52.99], [-7.9, -9.32, 51.32], [-2.66, -0.49, 49.26], [-1.36, -2.7, 47.62], [-7.84, -9.32, 45.99], [-2.65, -0.5, 43.96], [-1.32, -2.7, 42.28], [-3.97, -2.7, 39.27], [-2.67, -0.5, 37.59], [-1.35, -2.7, 35.57], [-7.87, -0.49, 33.94], [-2.6, -0.49, 32.32], [-1.35, -2.68, 30.27], [-7.78, -0.45, 28.67], [-5.31, -4.91, 52.99], [-7.9, -0.49, 51.32], [-6.57, -2.7, 49.26], [-5.27, -4.91, 47.62], [-7.84, -0.5, 45.99], [-6.55, -2.7, 43.96], [-5.23, -4.91, 42.28], [-7.87, -4.91, 39.27], [-6.57, -2.7, 37.59], [-5.25, -4.91, 35.57], [-3.96, -2.7, 33.94], [-6.53, -2.69, 32.31], [-5.2, -4.91, 30.29], [-3.89, -2.75, 28.59], [-5.31, -9.32, 52.99], [-7.9, -4.91, 51.32], [-6.57, -7.12, 49.26], [-5.27, -9.32, 47.62], [-7.84, -4.91, 45.99], [-6.55, -7.12, 43.96], [-5.23, -9.33, 42.28], [-7.87, -9.32, 39.27], [-6.57, -7.12, 37.59], [-5.25, -9.32, 35.57], [-3.96, -7.12, 33.94], [-6.52, -7.1, 32.34], [-5.23, -9.3, 30.29], [-3.89, -7.12, 28.63], [-9.21, -7.12, 52.99], [-4.0, -2.7, 51.32], [-2.66, -4.91, 49.26], [-9.17, -7.12, 47.62], [-3.94, -2.7, 45.99], [-2.65, -4.91, 43.96], [-9.13, -7.12, 42.28], [-3.97, -7.12, 39.27], [-2.67, -4.91, 37.59], [-9.15, -7.12, 35.57], [-7.87, -4.91, 33.94], [-2.58, -4.93, 32.28], [-9.14, -7.12, 30.22], [-7.78, -4.87, 28.63], [-5.31, -0.49, 52.99], [-4.0, -7.12, 51.32], [-10.47, -9.32, 49.26], [-5.27, -0.49, 47.62], [-3.94, -7.12, 45.99], [-10.45, -9.32, 43.96], [-5.23, -0.5, 42.28], [-7.87, -0.5, 39.27], [-10.47, -9.33, 37.59], [-5.25, -0.5, 35.57], [-7.87, -9.32, 33.94], [-10.42, -9.33, 32.28], [-5.2, -0.5, 30.24], [-7.78, -9.36, 28.55]], "relaxed_positions_A": [[-5.85, -1.08, 7.49], [-7.8, -5.44, 8.57], [-5.85, -2.48, 8.52], [-7.8, -2.92, 8.4], [-5.85, -4.32, 9.81], [-5.85, -1.55, 10.07], [-7.8, -2.72, 11.34], [-5.85, -5.45, 11.3], [-7.8, -5.54, 11.3], [-5.85, -1.38, 12.69], [-5.85, -4.14, 12.69], [-7.8, -5.52, 14.07], [-5.85, -2.76, 14.07], [-7.8, -2.76, 14.07], [-5.85, -4.14, 15.45], [-5.85, -1.38, 15.45], [-7.8, -2.76, 16.83], [-5.85, -5.52, 16.83], [-7.8, -5.52, 16.83], [-5.85, -1.38, 18.21], [-5.85, -4.14, 18.21], [-7.8, -5.52, 19.59], [-5.85, -2.76, 19.59], [-7.8, -2.76, 19.59], [-5.87, -4.12, 21.03], [-5.85, -1.36, 20.9], [-7.81, -2.77, 22.3], [-5.85, -5.49, 22.36], [-7.8, -5.6, 22.36], [-5.86, -1.62, 23.53], [-5.87, -4.4, 23.88], [-7.8, -5.51, 25.12], [-5.85, -2.57, 25.07], [-7.8, -2.94, 25.18], [-5.82, -1.19, 26.14], [-1.95, -1.08, 7.49], [-3.9, -5.44, 8.57], [-1.95, -2.48, 8.52], [-3.9, -2.92, 8.4], [-1.95, -4.32, 9.81], [-1.95, -1.55, 10.07], [-3.9, -2.72, 11.34], [-1.95, -5.45, 11.3], [-3.9, -5.54, 11.3], [-1.95, -1.38, 12.69], [-1.95, -4.14, 12.69], [-3.9, -5.52, 14.07], [-1.95, -2.76, 14.07], [-3.9, -2.76, 14.07], [-1.95, -4.14, 15.45], [-1.95, -1.38, 15.45], [-3.9, -2.76, 16.83], [-1.95, -5.52, 16.83], [-3.9, -5.52, 16.83], [-1.95, -1.38, 18.21], [-1.95, -4.14, 18.21], [-3.9, -5.52, 19.59], [-1.95, -2.76, 19.59], [-3.9, -2.76, 19.59], [-1.94, -4.12, 21.03], [-1.96, -1.36, 20.9], [-3.9, -2.76, 22.3], [-1.95, -5.49, 22.36], [-3.9, -5.54, 22.34], [-1.94, -1.62, 23.53], [-1.94, -4.4, 23.88], [-3.9, -5.51, 25.08], [-1.95, -2.57, 25.07], [-3.9, -2.98, 25.13], [-1.98, -1.19, 26.15], [-5.85, -6.6, 7.49], [-7.8, -10.96, 8.57], [-5.85, -8.0, 8.52], [-7.8, -8.43, 8.4], [-5.85, -9.83, 9.81], [-5.85, -7.07, 10.07], [-7.8, -8.24, 11.34], [-5.85, -10.97, 11.3], [-3.9, -0.02, 11.3], [-5.85, -6.9, 12.69], [-5.85, -9.66, 12.69], [-3.9, 0.0, 14.07], [-5.85, -8.28, 14.07], [-7.8, -8.28, 14.07], [-5.85, -9.66, 15.45], [-5.85, -6.9, 15.45], [-7.8, -8.28, 16.83], [-1.95, 0.0, 16.83], [-3.9, 0.0, 16.83], [-5.85, -6.9, 18.21], [-5.85, -9.66, 18.21], [-3.9, 0.0, 19.59], [-5.85, -8.28, 19.59], [-7.8, -8.28, 19.59], [-5.86, -9.63, 21.03], [-5.85, -6.88, 20.9], [-7.8, -8.28, 22.31], [-5.86, -11.01, 22.36], [-3.9, -0.05, 22.36], [-5.8, -7.14, 23.54], [-5.84, -9.91, 23.89], [-7.8, -11.01, 25.12], [-5.85, -8.09, 25.07], [-7.8, -8.44, 25.1], [-5.86, -6.71, 26.15], [-9.75, -6.6, 7.49], [-3.9, -10.96, 8.57], [-9.75, -8.0, 8.52], [-3.9, -8.43, 8.4], [-9.75, -9.83, 9.81], [-9.76, -7.07, 10.07], [-3.9, -8.24, 11.34], [-9.75, -10.97, 11.3], [-7.8, -0.02, 11.3], [-9.76, -6.9, 12.69], [-9.76, -9.66, 12.69], [0.0, 0.0, 14.07], [-9.76, -8.28, 14.07], [-3.9, -8.28, 14.07], [-9.76, -9.66, 15.45], [-9.76, -6.9, 15.45], [-3.9, -8.28, 16.83], [-5.85, 0.0, 16.83], [0.0, 0.0, 16.83], [-9.76, -6.9, 18.21], [-9.76, -9.66, 18.21], [0.0, 0.0, 19.59], [-9.76, -8.28, 19.59], [-3.9, -8.28, 19.59], [-9.75, -9.63, 21.03], [-9.76, -6.88, 20.9], [-3.9, -8.29, 22.28], [-9.76, -11.01, 22.36], [-7.8, -0.05, 22.34], [-9.81, -7.14, 23.53], [-9.76, -9.92, 23.89], [-0.0, -0.01, 25.11], [-9.76, -8.09, 25.07], [-3.9, -8.5, 25.22], [-9.75, -6.7, 26.14], [-1.38, -2.7, 52.98], [-7.88, -9.32, 51.31], [-2.64, -0.49, 49.26], [-1.34, -2.7, 47.62], [-7.83, -9.33, 45.98], [-2.63, -0.5, 43.96], [-1.31, -2.71, 42.28], [-3.95, -2.7, 39.26], [-2.65, -0.5, 37.59], [-1.33, -2.7, 35.56], [-7.85, -0.5, 33.93], [-2.62, -0.49, 32.35], [-1.34, -2.69, 30.3], [-7.79, -0.45, 28.67], [-5.29, -4.91, 52.98], [-7.88, -0.49, 51.31], [-6.55, -2.7, 49.26], [-5.25, -4.91, 47.62], [-7.83, -0.5, 45.98], [-6.53, -2.7, 43.96], [-5.21, -4.91, 42.28], [-7.86, -4.91, 39.26], [-6.55, -2.7, 37.59], [-5.23, -4.91, 35.56], [-3.95, -2.7, 33.93], [-6.51, -2.7, 32.34], [-5.19, -4.91, 30.31], [-3.89, -2.75, 28.61], [-5.29, -9.32, 52.98], [-7.88, -4.91, 51.31], [-6.55, -7.12, 49.26], [-5.25, -9.32, 47.62], [-7.83, -4.91, 45.98], [-6.53, -7.12, 43.96], [-5.21, -9.33, 42.28], [-7.86, -9.33, 39.26], [-6.55, -7.12, 37.59], [-5.23, -9.33, 35.56], [-3.95, -7.12, 33.93], [-6.53, -7.12, 32.36], [-5.21, -9.31, 30.32], [-3.9, -7.12, 28.64], [-9.19, -7.12, 52.98], [-3.98, -2.7, 51.31], [-2.64, -4.91, 49.26], [-9.15, -7.12, 47.62], [-3.92, -2.7, 45.98], [-2.63, -4.91, 43.96], [-9.11, -7.12, 42.28], [-3.95, -7.12, 39.26], [-2.65, -4.91, 37.59], [-9.13, -7.12, 35.56], [-7.85, -4.91, 33.93], [-2.59, -4.92, 32.31], [-9.15, -7.11, 30.25], [-7.79, -4.87, 28.64], [-5.29, -0.49, 52.98], [-3.98, -7.12, 51.31], [-10.45, -9.32, 49.26], [-5.25, -0.5, 47.62], [-3.92, -7.12, 45.98], [-10.43, -9.33, 43.96], [-5.21, -0.5, 42.28], [-7.86, -0.5, 39.26], [-10.45, -9.33, 37.59], [-5.23, -0.5, 35.56], [-7.85, -9.32, 33.93], [-10.4, -9.33, 32.31], [-5.21, -0.49, 30.27], [-7.78, -9.35, 28.58]], "largest_force_eV_per_A": 0.077}, "notes_on_the_results": {"warnings": ["SrTiO₃'s bare levels, and so the dipole, are those of its partly filled plane, and may be far from a real surface's. So may the line-up, where the crystals hardly bond.", "Spin–orbit coupling may close or invert Bi₂GeTe₄'s gap, so its edges may be out by a few tenths of an eV.", "The comparison with measurements had no search of the whole zone, and took every spin–orbit shift from r²SCAN, so it doesn't test how the edges of Bi₂GeTe₄ are found here."]}, "run_times": ["structure search with the learned potential PET-MAD and D3 (210 atoms): 797 s on 16 vCPUs (AMD EPYC).", "r²SCAN+rVV10 potentials and edges of a bulk crystal in our DFT code, 2 runs (5 to 7 atoms): 4 to 7 s each on 16 vCPUs (AMD EPYC).", "HSE06 band edges of a bulk crystal in our DFT code, 2 runs (5 to 7 atoms): 5 to 14 s each on 16 vCPUs (AMD EPYC, Intel Xeon).", "r²SCAN+rVV10 relaxation of a slab in our DFT code, 3 runs (70 to 210 atoms): 62 to 680 s each on 16 vCPUs (AMD EPYC, Intel Xeon).", "r²SCAN+rVV10 single point of a slab in our DFT code, 3 runs (70 to 210 atoms): 77 to 1,057 s each on 16 vCPUs (AMD EPYC, Intel Xeon).", "HSE06 band edges of SrTiO₃, at listed points and over the zone, in our DFT code (5 atoms): 12 s on 16 vCPUs (Intel Xeon).", "HSE06 band edges of Bi₂GeTe₄, at listed points and over the zone, in our DFT code (7 atoms): 21 s on 16 vCPUs (Intel Xeon).", "HSE06 band edges of Bi₂GeTe₄ over the zone, without and with spin–orbit coupling, each started from r²SCAN, in our DFT code (7 atoms): 93 s on 16 vCPUs (Intel Xeon)."]}